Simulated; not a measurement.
{"title": "Ordered monolayers of R–COOH (R = undecyl) on bare rutile TiO₂(110)", "method": "Plane-wave PAW DFT in VASP 6.6.1, at 0 K with no vibrations. rev-vdW-DF2 relaxed the structures, and r²SCAN+rVV10, optB88-vdW and BEEF-vdW are single points on those. The three vdW-DFs use VASP's recommended PAW datasets at 500 eV, and r²SCAN+rVV10 harder ones at 600 eV. The single points have real-space projectors, a dipole correction and on a metal a finer mesh of k-points than the relaxations. Smearing is Gaussian, of 0.15 eV on a metal and otherwise 0.03, and energies are extrapolated to none. At each density, rigid molecules with extended chains were packed from random starts, the learned potential PET-MAD-S with D3 relaxed and varied the best of those, and DFT relaxed the lowest few. The free molecule is the lowest of up to four conformers, with its chain extended. A second search on the potential began from the lowest arrangements of the heads and their protons that it had found with ethyl tails.", "known_errors": "This kind of calculation missed our marks against measured monolayers, each of which was compared at its measured density, or else at the one with the lowest energy per molecule. For 33 layers the change of work function was off by 0.5 to 0.6 eV (69 to 87%, by the functional), mostly too negative, which is about as poor as guessing one value. Only 8 of those were measured from a clean face, and there rev-vdW-DF2 was off by 0.4 eV (56%). The tilts of 22 were off by 23° (109%), mostly too large. The thicknesses of 13 were off by 18%, and the densities of 18 by 19%, both mostly too small. The energies are unchecked. A second, harder search of 55 random layers found a packing over 0.1 eV lower for 3 of them, by up to 0.3 eV (16%). It moved their changes of work function, which depend strongly on the packing, by about 0.14 eV (12%) on average, and by up to 1.6 eV. Finer k-points moved 16 layers' energies by at most 0.02 eV (0.3% on average). The layer is a perfect crystal with at most three molecules in its cell, on a flat face. So small a cell can space the heads unevenly, which overstates a layer's crowding. A real layer has disordered chains, domains and pinholes, and may rebuild the face, as thiolates do on Cu, Ag and Au by binding adatoms. The search started from the stated form of the head, with acidic protons free to move, so another form may be lower. No barrier to forming the layer, or to its falling apart, was calculated. The energies leave out the entropy that a gas loses on binding, and any solvent, so they don't by themselves say which density forms. ", "face": {"name": "bare rutile TiO₂(110)", "made": "The slab was cut from the bulk crystal, with 3 trilayers, of which the lowest is held. Its back has split water, which stands in for the crystal below. It keeps the lattice constants of r²SCAN+rVV10, and was relaxed again in each layer's own cell.", "caveat": "Binding on this face swings with the number of layers. On the bare slab, split water is bound about 0.1 eV (8%) more strongly than the mean for six and seven layers, and NH₃ within 2% of it. The slab's highest filled level lies in its lower half, about 0.3 eV inside the upper half's gap."}, "molecule": {"formula": "C₁₂H₂₄O₂", "smiles": "OC(=O)CCCCCCCCCCC", "R": "undecyl"}, "equation": "R–COOH → RCOO* + H*", "notation": "* marks what is on the face, and a negative energy is downhill from the clean face and the gas. The H* is on one of the face's anions. A tilt is from the face's normal, and the thickness runs from the clean face's highest atom to each molecule's highest, both other than H, and is averaged over the cell's molecules. The change of work function is that of the vacuum level over the face, against that under the slab. It leaves out band bending.", "layers": [{"molecules_per_nm²": 5.23, "area_per_molecule_Å²": 19.1, "molecules_in_the_cell": 2, "k_points": "3×3", "energy_of_the_equation_per_molecule_eV": {"rev-vdW-DF2": -2.18, "r²SCAN+rVV10": -2.31, "optB88-vdW": -2.67, "BEEF-vdW": -1.64}, "energy_per_area_in_rev-vdW-DF2_eV_per_nm²": -11.4, "change_of_work_function_eV": {"rev-vdW-DF2": -2.05, "r²SCAN+rVV10": -2.09, "optB88-vdW": -2.04, "BEEF-vdW": -1.96}, "tilt_of_each_tail_degrees": [26, 26], "thickness_Å": 15.0, "gauche_bonds_within_the_cell's_tails": 0, "each_molecule's_bonds_to_the_face_Å": ["none", "O–Ti 2.04, O–Ti 2.09"], "packings_relaxed_with_the_potential": 476, "DFT's_other_packings_above_it_eV_per_molecule": [0.12, 0.17], "notes_on_the_results": {"doubts": ["Not every molecule has a bond to the face, going by distances.", "Protons moved as it relaxed. In each cell the molecules have given 1 to the face, where by the equation they give 2. The values are of the relaxed structure."]}}, {"molecules_per_nm²": 3.49, "area_per_molecule_Å²": 28.7, "molecules_in_the_cell": 2, "k_points": "2×3", "energy_of_the_equation_per_molecule_eV": {"rev-vdW-DF2": -2.42, "r²SCAN+rVV10": -2.6, "optB88-vdW": -2.89, "BEEF-vdW": -1.93}, "energy_per_area_in_rev-vdW-DF2_eV_per_nm²": -8.4, "change_of_work_function_eV": {"rev-vdW-DF2": -1.22, "r²SCAN+rVV10": -1.24, "optB88-vdW": -1.22, "BEEF-vdW": -1.12}, "tilt_of_each_tail_degrees": [50, 50], "thickness_Å": 11.1, "gauche_bonds_within_the_cell's_tails": 0, "each_molecule's_bonds_to_the_face_Å": ["O–Ti 2.05, O–Ti 2.06", "O–Ti 2.09"], "packings_relaxed_with_the_potential": 476, "DFT's_other_packings_above_it_eV_per_molecule": [0.01, 0.02]}, {"molecules_per_nm²": 2.61, "area_per_molecule_Å²": 38.3, "molecules_in_the_cell": 1, "k_points": "3×3", "energy_of_the_equation_per_molecule_eV": {"rev-vdW-DF2": -2.49, "r²SCAN+rVV10": -2.74, "optB88-vdW": -2.96, "BEEF-vdW": -1.92}, "energy_per_area_in_rev-vdW-DF2_eV_per_nm²": -6.5, "change_of_work_function_eV": {"rev-vdW-DF2": -1.47, "r²SCAN+rVV10": -1.5, "optB88-vdW": -1.46, "BEEF-vdW": -1.38}, "tilt_of_each_tail_degrees": [64], "thickness_Å": 8.1, "gauche_bonds_within_the_cell's_tails": 0, "each_molecule's_bonds_to_the_face_Å": ["O–Ti 2.05, O–Ti 2.10"], "packings_relaxed_with_the_potential": 233, "DFT's_other_packings_above_it_eV_per_molecule": [0.02, 0.05]}], "between_the_densities": {"molecules_per_nm²_with_the_lowest_energy_per_molecule": {"rev-vdW-DF2": 2.61, "r²SCAN+rVV10": 2.61, "optB88-vdW": 2.61, "BEEF-vdW": 3.49}, "one_density_is_within_0.05_eV_of_the_lowest_in_every_method": true, "energy_of_each_added_molecule_eV": {"from 2.61 to 3.49 per nm²": {"rev-vdW-DF2": -2.2, "r²SCAN+rVV10": -2.2, "optB88-vdW": -2.7, "BEEF-vdW": -2.0}, "from 3.49 to 5.23 per nm²": {"rev-vdW-DF2": -1.7, "r²SCAN+rVV10": -1.7, "optB88-vdW": -2.2, "BEEF-vdW": -1.0}}, "note": "An added molecule's energy is a small difference between two layers, which magnifies their errors several times."}, "structure_of_one_layer": {"molecules_per_nm²": 3.49, "cell_Å": [[-8.591, 1.743, 0.0], [1.449, -6.973, 0.0], [0.0, 0.0, 48.0]], "atoms_Å": ["O -8.49 1.58 1.39 held", "H -6.45 -4.73 1.00 held", "O -4.30 0.87 2.00 held", "H -3.32 -5.46 1.43 held", "Ti -4.76 -3.49 3.27 held", "Ti -1.66 -5.23 3.27 held", "O -1.94 0.15 3.27 held", "O -2.82 -3.64 3.27 held", "O -4.30 0.87 4.54 held", "O -8.58 1.75 5.31", "Ti -4.29 0.87 6.61", "Ti -3.56 -2.62 6.57", "O -2.40 -4.21 6.54", "O -0.90 -6.25 6.57", "O -8.57 1.73 7.89", "O -4.32 0.90 8.54", "Ti -8.60 1.77 9.80", "Ti -1.73 -5.23 9.90", "O -1.96 0.16 9.83", "O -2.79 -3.63 9.81", "O -4.29 0.88 11.08", "O -4.66 -3.65 1.39 held", "H -4.07 -2.98 1.00 held", "O -0.47 -4.36 2.00 held", "H -0.94 -3.72 1.43 held", "Ti -2.38 -1.74 3.27 held", "Ti 0.72 -3.49 3.27 held", "O -6.70 -3.33 3.27 held", "O -0.44 -1.90 3.27 held", "O -0.47 -4.36 4.54 held", "O -4.75 -3.49 5.31", "Ti -0.46 -4.36 6.60", "Ti -1.18 -0.88 6.54", "O -0.01 -2.46 6.53", "O -7.10 -2.77 6.56", "O -4.74 -3.51 7.87", "O -0.46 -4.31 8.53", "Ti -4.76 -3.48 9.81", "Ti -7.85 -1.70 9.76", "O -6.68 -3.29 9.84", "O -0.46 -1.88 9.97", "O -0.40 -4.42 11.15", "O -2.28 -1.90 1.39 held", "H -1.69 -1.24 1.00 held", "O -6.68 -0.87 2.00 held", "H -7.15 -0.23 1.43 held", "Ti 0.00 0.00 3.27 held", "Ti -5.49 0.00 3.27 held", "O -4.32 -1.59 3.27 held", "O -5.20 -5.38 3.27 held", "O -6.68 -0.87 4.54 held", "O -2.37 -1.74 5.31", "Ti -6.67 -0.86 6.58", "Ti -5.94 -4.34 6.54", "O -6.23 1.02 6.54", "O -4.73 -1.03 6.56", "O -2.36 -1.75 7.87", "O -6.70 -0.84 8.53", "Ti -2.39 -1.71 9.81", "Ti -5.44 0.02 9.95", "O -4.34 -1.57 9.77", "O -5.23 -5.35 9.96", "O -6.70 -0.85 11.12", "O -2.69 -1.89 11.83", "C -3.65 -2.49 12.42", "O -4.52 -3.23 11.84", "C -3.81 -2.23 13.90", "C -4.27 -0.78 14.11", "C -4.41 -0.41 15.58", "C -4.81 1.06 15.77", "C -4.94 1.46 17.24", "C -5.30 2.93 17.45", "C -5.42 3.34 18.91", "C -5.78 4.81 19.09", "C -5.89 5.26 20.55", "C -6.27 6.74 20.69", "C -6.39 7.20 22.14", "H -2.83 -2.38 14.39", "H -4.53 -2.95 14.32", "H -5.24 -0.63 13.60", "H -3.56 -0.10 13.61", "H -5.17 -1.06 16.07", "H -3.46 -0.61 16.11", "H -4.05 1.70 15.28", "H -5.76 1.25 15.24", "H -3.99 1.24 17.77", "H -5.71 0.82 17.73", "H -4.54 3.56 16.95", "H -6.26 3.15 16.93", "H -6.18 2.71 19.42", "H -4.46 3.13 19.43", "H -6.74 5.02 18.58", "H -5.03 5.44 18.58", "H -4.93 5.07 21.07", "H -6.65 4.64 21.07", "H -7.22 6.92 20.16", "H -5.51 7.35 20.17", "H -5.45 7.06 22.69", "H -6.66 8.27 22.20", "H -7.18 6.64 22.67", "O -7.67 0.43 12.98", "C -8.39 1.46 12.93", "O -8.80 2.04 11.86", "C -8.82 2.03 14.27", "C -9.29 3.49 14.31", "C -9.45 3.95 15.76", "C -9.88 5.41 15.92", "C -9.99 5.81 17.39", "C -10.36 7.27 17.61", "C -10.47 7.68 19.08", "C -10.83 9.15 19.26", "C -10.90 9.60 20.72", "C -11.27 11.08 20.87", "C -11.34 11.55 22.32", "H -7.98 1.88 14.96", "H -9.63 1.36 14.64", "H -10.25 3.60 13.77", "H -8.56 4.13 13.79", "H -10.19 3.29 16.27", "H -8.50 3.79 16.29", "H -9.15 6.06 15.40", "H -10.85 5.57 15.41", "H -9.02 5.60 17.90", "H -10.73 5.16 17.90", "H -9.62 7.92 17.11", "H -11.33 7.48 17.11", "H -11.22 7.04 19.59", "H -9.50 7.47 19.59", "H -11.80 9.35 18.77", "H -10.08 9.77 18.73", "H -9.92 9.42 21.21", "H -11.64 8.98 21.27", "H -12.25 11.26 20.37", "H -10.54 11.69 20.31", "H -10.37 11.41 22.82", "H -11.60 12.62 22.38", "H -12.10 10.99 22.88", "H 0.12 -5.09 11.67", "H -7.17 -0.25 11.91"]}, "run_times": ["rev-vdW-DF2 relaxation of a molecule in VASP, with the learned potential PET-MAD-S choosing the steps, 2 runs (38 atoms): 547 to 549 s each on 32 vCPUs (AMD EPYC).", "single points of a molecule in VASP, in rev-vdW-DF2, optB88-vdW, BEEF-vdW (38 atoms): 533 s on 32 vCPUs (AMD EPYC).", "single points of a molecule in VASP, in r²SCAN+rVV10 (38 atoms): 637 s on 32 vCPUs (AMD EPYC).", "search over packings with the learned potential PET-MAD-S and D3, 12 runs (64 to 139 atoms): 707 to 1,810 s each on 32 vCPUs (AMD EPYC, Intel Xeon).", "rev-vdW-DF2 relaxation in VASP, with the learned potential PET-MAD-S choosing the steps, 12 runs (63 to 139 atoms): 538 to 1,864 s each on 32 vCPUs (AMD EPYC, Intel Xeon).", "rev-vdW-DF2 relaxation in VASP, with the learned potential PET-MAD-S choosing the steps, 4 runs (42 atoms): 591 to 1,228 s each on 16 vCPUs (AMD EPYC, Intel Xeon).", "single points in VASP, in rev-vdW-DF2, optB88-vdW, BEEF-vdW, 4 runs (63 to 139 atoms): 504 to 662 s each on 32 vCPUs (AMD EPYC, Intel Xeon).", "single points in VASP, in r²SCAN+rVV10, 5 runs (42 to 139 atoms): 709 to 1,635 s each on 32 vCPUs (AMD EPYC, Intel Xeon).", "single points in VASP, in rev-vdW-DF2, with spin, 3 runs (80 to 139 atoms): 510 to 711 s each on 32 vCPUs (AMD EPYC, Intel Xeon).", "single points in VASP, in rev-vdW-DF2, optB88-vdW, BEEF-vdW (42 atoms): 888 s on 16 vCPUs (AMD EPYC).", "search over packings with the learned potential PET-MAD-S and D3, 6 runs (53 to 80 atoms): 231 to 517 s each on 16 vCPUs (AMD EPYC, Intel Xeon)."]}